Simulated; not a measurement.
{"material": "C2 BaTi₂O₅(10-1) on Fd-3m Ge(110)", "family": "junctions of semiconductors and insulators", "design": {"substrate": "Ge", "film": "BaTi2O5", "fit": 1}, "method": "One abrupt interface between two stoichiometric slabs in vacuum, at 0 K, with the film strained to the substrate. Indices are on the axes of each space group's standard setting. Each crystal was relaxed beforehand in r²SCAN+rVV10 in VASP. The learned potential PET-MAD ranked its faces and endings, and with D3 chose the arrangement, and but for magnetic metals and some other magnets set the film's thinning and inner displacements and each slab's far face, which DFT holds as they are. r²SCAN+rVV10 in our DFT code (PAW, 480 eV, dipole correction) relaxed up to 6 Å on each side of the interface, and the same atoms of each slab alone, for up to three pairs of endings. The values are those of the pair with the highest work of separation less the cost of its two cuts, which is the potential's less what the bare slabs gain in DFT. Band edges are those of the unstrained bulk crystals in HSE06, plus any spin–orbit shift from r²SCAN in VASP, lined up by the atoms' potentials in each slab's middle, and followed to the interface along any field there.", "check_against_measurements": {"summary": "The valence offsets were compared with published measurements on 103 pairs, whatever face was measured, and the conduction offsets on 40, many of them derived from measured gaps. They were 0.91 and 0.93 eV off (root mean square). Half of the valence offsets were within 0.38 eV, but 19 missed by over 1 eV, and the worst by 3.9 eV. Sorted afterwards, those with a face that is said to be made neutral by a partly filled plane, or with a warning of a field, did no better than predicting no change, and those with a gap of over 6 eV were about 1.2 eV off. The work and the dipole are unchecked. About a fifth of the library was added after this comparison: most of its magnets, ordered alloys and semimetals, every crystal of over 24 atoms, and those with Pr, Nd or a noble gas.", "properties": {"valence offset": {"bar": "missed, with a mean error in a change of 0.92 eV, against a bar of 0.35 and 1.76 for predicting no change", "least_change_taken_as_resolved": "0.95 eV"}, "conduction offset": {"bar": "missed, with a mean error in a change of 0.70 eV, against a bar of 0.35 and 1.42 for predicting no change", "least_change_taken_as_resolved": "0.95 eV"}}}, "known_limit": "Our DFT code often warns that a k-mesh, which is shifted off Γ, lacks the crystal's symmetry. For 107 bulk crystals with that warning, the HSE06 gaps were within 0.1 eV of VASP's. Its effect on the slabs is untested.", "warnings": ["Nothing tests how far the two crystals would react in time, or whether this interface could be grown. Other faces, endings or oxygen contents can give very different values."], "caution": "Some of these results are doubtful; see the notes after them.", "substrate": {"formula": "Ge", "space_group": "Fd-3m", "lattice_lengths_A": [5.658, 5.658, 5.658], "face": "(110)", "cells_in_the_ending": 1, "outer_planes_before_relaxing": "Ge₂, Ge₂ at 2.0 Å", "hse06_gap_eV": 0.67, "r2scan_rvv10_gap_without_spin_orbit_coupling_eV": 0.44, "spin_orbit_coupling_included": true, "bare_ionisation_energy_eV": 4.66, "bare_electron_affinity_eV": 3.99}, "film": {"formula": "BaTi2O5", "space_group": "C2", "lattice_lengths_A": [16.893, 3.917, 9.405], "face": "(10-1)", "cells_in_the_ending": 1, "outer_planes_before_relaxing": "O, BaTi₂O₄ at 1.4 Å, BaTiO₃ at 2.7 Å, TiO₂ at 3.1 Å (the cut goes through a plane of BaTi₂O₅, and leaves it partly filled, with O)", "on_the_relaxed_bare_face": "each element's outermost atom lies at a depth of 0.0 Å for O, 1.2 Å for Ti and 1.5 Å for Ba", "note": "The lattice lengths are the unstrained crystal's, and the bare levels the strained film's.", "hse06_gap_eV": 3.57, "r2scan_rvv10_gap_without_spin_orbit_coupling_eV": 2.47, "spin_orbit_coupling_included": true, "bare_ionisation_energy_eV": 7.44, "bare_electron_affinity_eV": 3.87}, "fit": "1 cell of BaTi₂O₅(10-1) on 3 of Ge(110), with [010] along [1-10], in 67.9 Å² and 192 atoms; the film is strained by +2.1% and −2.3% in the plane and −0.1% along its normal", "values": {"valence_offset_eV": -3.17, "conduction_offset_eV": -0.27, "work_of_separation_J_per_m2": 0.97, "shortest_distance_across_A": 1.87, "interface_dipole_eV": -0.39, "alignment": "staggered (type II), with the lower conduction edge in BaTi₂O₅ and the higher valence edge in Ge"}, "standard_errors": {"work_of_separation_J_per_m2": 0.07, "valence_offset_eV": 0.2, "conduction_offset_eV": 0.2, "interface_dipole_eV": 0.33, "shortest_distance_across_A": 0.01}, "definitions": {"valence_offset_eV": "The film's valence edge less the substrate's.", "conduction_offset_eV": "The film's conduction edge less the substrate's.", "work_of_separation_J_per_m2": "The energy to part the interface into two relaxed slabs, with the film still strained.", "shortest_distance_across_A": "The shortest distance between an atom of the substrate and one of the film.", "interface_dipole_eV": "How far joining raises the film's levels against the substrate's, from where a common vacuum level puts them.", "standard_errors": "Rough allowances for tied endings, a field in a slab, charge in r²SCAN's bands or a semimetal's gap on the k-mesh. They aren't statistical, and leave out the method's own error."}, "search": ["the learned potential PET-MAD, with D3's dispersion, relaxed 30 placings of 3 pairs of endings, and has a work of separation of 1.07 J/m² for this one", "Ge ends, before relaxing and in one cell of its face, in Ge₂, Ge₂ at 2.0 Å", "BaTi₂O₅ ends, before relaxing and in one cell of its face, in O, BaTi₂O₄ at 1.4 Å, BaTiO₃ at 2.7 Å, TiO₂ at 3.1 Å (the cut goes through a plane of BaTi₂O₅, and leaves it partly filled, with O)", "the far face of Ge, away from the interface, is capped with hydrogen, which the count of atoms includes", "BaTi₂O₅ is chiral, and the search may have laid it in either hand"], "other_endings": ["in the same DFT with BaTi₂O₅ ending in TiO₂, BaTi₂O₅ at 1.5 Å, BaTiO₃ at 2.8 Å (the cut goes through a plane of BaTi₂O₅, and leaves it partly filled, with TiO₂), which ranks 0.01 J/m² behind: valence offset −3.24 eV, conduction offset −0.35 eV, dipole −0.92 eV and work of separation 1.12 J/m², with a bare ionisation energy of 6.99 eV for BaTi₂O₅ and O–Ge nearest across (its joined cell's furthest atom, of Ti, moved 0.64 Å; less sure, for a field in a slab)", "in the same DFT with BaTi₂O₅ ending in BaTiO₃, BaTiO₃ at 1.4 Å, TiO₂ at 1.7 Å, BaTi₂O₅ at 3.0 Å (the cut goes through a plane of BaTi₂O₅, and leaves it partly filled, with BaTiO₃), which ranks 0.10 J/m² behind: valence offset −1.96 eV, conduction offset +0.93 eV, dipole −0.82 eV and work of separation 1.03 J/m², with a bare ionisation energy of 5.81 eV for BaTi₂O₅ and O–Ge nearest across (its joined cell's furthest atom, of Ge, moved 0.54 Å; less sure, for next to no gap in the joined cell)", "another pair of endings ties with the first, in this ranking or in the potential's alone, so its values could have come first"], "bonding": "shortest distance across 1.87 Å (O–Ge, the film's atom first); contacts within 1.17 times their covalent radii and 0.7 Å of both atoms' shortest: O–Ge 2.9 per nm² at 1.87–2.00 Å, Ti–Ge 2.9 per nm² at 2.74–2.96 Å, Ba–Ge 2.9 per nm² at 3.36–3.38 Å", "structure": {"cell_A": [[4.001, 0.0, 0.0], [0.0, 16.974, 0.0], [0.0, 0.0, 60.48]], "symbols": "Ge Ge Ge Ge Ge Ge Ge Ge Ge Ge Ge Ge Ge Ge Ge Ge Ge Ge Ge Ge Ge Ge H H Ge Ge Ge Ge Ge Ge Ge Ge Ge Ge Ge Ge Ge Ge Ge Ge Ge Ge Ge Ge Ge Ge H H Ge Ge Ge Ge Ge Ge Ge Ge Ge Ge Ge Ge Ge Ge Ge Ge Ge Ge Ge Ge Ge Ge H H O O Ti O Ti O O Ba O Ti O Ba O O Ti O Ba O O Ti O Ti O O O O Ti O Ti O O Ba O Ti O Ba O O Ti O Ba O O Ti O Ti O O O O Ti O Ti O O Ba O Ti O Ba O O Ti O Ba O O Ti O Ti O O O O Ti O Ti O O Ba O Ti O Ba O O Ti O Ba O O Ti O Ti O O O O Ti O Ti O O Ba O Ti O Ba O O Ti O Ba O O Ti O Ti O O", "substrate_atoms": 72, "positions_from_the_learned_potential_A": [[2.0, 4.23, 8.82], [0.0, 2.85, 8.82], [0.0, 1.42, 10.79], [2.0, 0.0, 10.79], [2.0, 4.25, 12.79], [0.0, 2.83, 12.79], [0.0, 1.41, 14.79], [2.0, 5.66, 14.79], [2.0, 4.24, 16.79], [0.0, 2.83, 16.79], [0.0, 1.41, 18.79], [2.0, 0.0, 18.79], [2.0, 4.24, 20.79], [0.0, 2.83, 20.79], [0.0, 1.41, 22.79], [2.0, 5.66, 22.79], [2.0, 4.22, 24.78], [4.0, 2.81, 24.79], [3.99, 1.6, 26.91], [2.0, 0.15, 26.9], [1.93, 4.72, 29.01], [3.93, 3.36, 28.65], [2.0, 5.14, 7.57], [0.01, 1.94, 7.58], [2.0, 9.89, 8.82], [0.0, 8.51, 8.82], [0.0, 7.08, 10.79], [2.0, 5.66, 10.79], [2.0, 9.9, 12.79], [0.0, 8.49, 12.79], [0.0, 7.07, 14.79], [2.0, 11.32, 14.79], [2.0, 9.9, 16.79], [0.0, 8.49, 16.79], [0.0, 7.07, 18.79], [2.0, 5.66, 18.79], [2.0, 9.9, 20.79], [0.0, 8.49, 20.79], [0.0, 7.07, 22.79], [2.0, 11.32, 22.79], [2.0, 9.91, 24.81], [4.0, 8.51, 24.75], [3.99, 7.08, 26.69], [1.98, 5.67, 26.73], [2.03, 9.46, 28.84], [0.03, 7.99, 28.93], [2.0, 10.79, 7.57], [0.01, 7.6, 7.58], [2.0, 15.55, 8.82], [0.0, 14.17, 8.82], [0.0, 12.73, 10.79], [2.0, 11.32, 10.79], [2.0, 15.56, 12.79], [0.0, 14.14, 12.79], [0.0, 12.73, 14.79], [2.0, 16.97, 14.79], [2.0, 15.56, 16.79], [0.0, 14.14, 16.79], [0.0, 12.73, 18.79], [2.0, 11.32, 18.79], [2.0, 15.56, 20.79], [0.0, 14.14, 20.79], [0.0, 12.73, 22.79], [2.0, 0.0, 22.79], [2.0, 15.62, 24.88], [0.0, 14.15, 24.83], [0.02, 12.61, 26.76], [2.02, 11.18, 26.92], [2.03, 15.33, 28.6], [0.03, 13.89, 28.78], [2.0, 16.45, 7.57], [0.01, 13.26, 7.58], [0.1, 6.04, 52.91], [2.19, 7.96, 52.04], [3.9, 7.55, 51.71], [2.07, 13.06, 51.97], [0.04, 4.78, 51.67], [2.06, 4.33, 51.63], [2.06, 15.95, 51.42], [2.05, 10.66, 51.39], [3.96, 6.14, 50.45], [2.07, 14.29, 50.8], [0.06, 3.13, 50.41], [0.04, 0.07, 50.23], [0.13, 8.83, 50.32], [0.06, 14.28, 50.19], [2.04, 3.27, 49.96], [0.07, 11.49, 49.98], [1.99, 7.07, 48.82], [2.08, 1.72, 48.93], [2.06, 13.26, 48.84], [0.14, 12.94, 48.87], [2.02, 4.42, 48.7], [3.92, 10.06, 48.64], [2.13, 9.9, 48.69], [2.06, 16.0, 48.56], [0.06, 11.56, 47.42], [0.11, 0.67, 47.34], [1.89, 0.58, 47.34], [0.03, 6.15, 47.27], [2.1, 14.72, 47.27], [0.07, 14.29, 47.25], [0.11, 8.8, 47.17], [0.01, 3.5, 47.07], [2.05, 16.04, 46.05], [0.06, 7.32, 46.02], [2.06, 13.17, 45.89], [2.03, 10.25, 45.79], [2.07, 1.76, 45.79], [2.06, 7.33, 45.68], [0.05, 13.18, 45.55], [2.05, 4.46, 45.53], [0.02, 16.97, 44.47], [0.08, 11.67, 44.43], [0.07, 6.2, 44.33], [2.08, 5.77, 44.32], [0.04, 14.31, 44.26], [1.9, 2.93, 44.26], [0.1, 2.89, 44.24], [0.05, 8.93, 44.19], [2.05, 4.57, 42.94], [2.1, 10.6, 42.89], [3.9, 10.56, 42.88], [2.04, 16.16, 42.87], [0.08, 7.72, 42.81], [2.06, 7.29, 42.79], [2.08, 1.82, 42.7], [2.02, 13.49, 42.67], [0.05, 9.03, 41.6], [2.06, 0.31, 41.58], [0.06, 6.16, 41.44], [0.03, 3.24, 41.34], [0.07, 11.73, 41.34], [0.06, 0.32, 41.24], [2.05, 6.17, 41.11], [0.05, 14.43, 41.08], [2.02, 9.96, 40.02], [2.08, 4.66, 39.98], [2.07, 16.16, 39.89], [0.08, 15.74, 39.87], [2.04, 7.3, 39.81], [3.9, 12.89, 39.81], [2.1, 12.85, 39.79], [2.05, 1.92, 39.74], [0.05, 14.53, 38.49], [0.1, 3.59, 38.45], [1.9, 3.55, 38.43], [0.04, 9.15, 38.42], [2.08, 0.71, 38.36], [0.06, 0.28, 38.35], [0.08, 11.78, 38.26], [0.02, 6.48, 38.22], [2.05, 2.02, 37.15], [0.06, 10.27, 37.13], [2.06, 16.12, 37.0], [2.03, 13.21, 36.89], [2.07, 4.72, 36.89], [2.06, 10.28, 36.79], [0.05, 16.13, 36.66], [2.05, 7.42, 36.63], [0.02, 2.97, 35.66], [0.08, 14.64, 35.51], [0.06, 9.16, 35.42], [2.09, 8.73, 35.43], [0.04, 0.33, 35.41], [1.89, 5.89, 35.34], [0.11, 5.82, 35.32], [0.05, 11.88, 35.25], [2.06, 7.48, 34.1], [2.11, 13.54, 33.99], [3.9, 13.47, 34.01], [2.05, 2.07, 34.04], [0.09, 10.59, 33.88], [2.06, 10.21, 33.83], [2.08, 4.77, 33.73], [2.02, 16.43, 33.87], [0.05, 11.96, 32.7], [2.08, 3.18, 32.75], [0.06, 9.19, 32.47], [0.05, 6.28, 32.43], [0.07, 14.65, 32.42], [0.07, 3.29, 32.32], [2.06, 9.12, 32.02], [0.01, 0.33, 32.19], [2.02, 12.84, 31.31], [2.06, 7.55, 31.37], [2.04, 2.07, 31.12], [0.19, 1.8, 30.94], [2.05, 10.25, 30.54], [3.99, 15.96, 30.95], [2.05, 15.63, 30.55], [0.1, 0.39, 29.74]], "relaxed_positions_A": [[2.0, 4.23, 8.82], [0.0, 2.85, 8.82], [0.0, 1.42, 10.79], [2.0, 0.0, 10.79], [2.0, 4.25, 12.79], [0.0, 2.83, 12.79], [0.0, 1.41, 14.79], [2.0, 5.66, 14.79], [2.0, 4.24, 16.79], [0.0, 2.83, 16.79], [0.0, 1.41, 18.79], [2.0, 0.0, 18.79], [2.0, 4.24, 20.79], [0.0, 2.83, 20.79], [0.0, 1.41, 22.79], [2.0, 5.66, 22.79], [2.0, 4.22, 24.77], [4.0, 2.83, 24.77], [4.0, 1.62, 26.89], [2.0, 0.18, 26.89], [1.96, 4.71, 29.07], [3.96, 3.33, 28.67], [2.0, 5.14, 7.57], [0.01, 1.94, 7.58], [2.0, 9.89, 8.82], [0.0, 8.51, 8.82], [0.0, 7.08, 10.79], [2.0, 5.66, 10.79], [2.0, 9.9, 12.79], [0.0, 8.49, 12.79], [0.0, 7.07, 14.79], [2.0, 11.32, 14.79], [2.0, 9.9, 16.79], [0.0, 8.49, 16.79], [0.0, 7.07, 18.79], [2.0, 5.66, 18.79], [2.0, 9.9, 20.79], [0.0, 8.49, 20.79], [0.0, 7.07, 22.79], [2.0, 11.32, 22.79], [2.01, 9.89, 24.81], [4.01, 8.49, 24.75], [4.01, 7.05, 26.71], [2.01, 5.63, 26.74], [2.03, 9.53, 28.84], [0.03, 8.12, 28.88], [2.0, 10.79, 7.57], [0.01, 7.6, 7.58], [2.0, 15.55, 8.82], [0.0, 14.17, 8.82], [0.0, 12.73, 10.79], [2.0, 11.32, 10.79], [2.0, 15.56, 12.79], [0.0, 14.14, 12.79], [0.0, 12.73, 14.79], [2.0, 16.97, 14.79], [2.0, 15.56, 16.79], [0.0, 14.14, 16.79], [0.0, 12.73, 18.79], [2.0, 11.32, 18.79], [2.0, 15.56, 20.79], [0.0, 14.14, 20.79], [0.0, 12.73, 22.79], [2.0, 0.0, 22.79], [2.0, 15.62, 24.89], [0.0, 14.15, 24.82], [0.02, 12.62, 26.78], [2.02, 11.19, 26.9], [2.02, 15.38, 28.6], [0.02, 13.95, 28.79], [2.0, 16.45, 7.57], [0.01, 13.26, 7.58], [0.09, 6.04, 52.9], [2.18, 7.97, 52.04], [3.89, 7.56, 51.71], [2.06, 13.06, 51.97], [0.03, 4.79, 51.67], [2.04, 4.34, 51.63], [2.05, 15.96, 51.41], [2.04, 10.67, 51.38], [3.95, 6.15, 50.45], [2.06, 14.3, 50.79], [0.05, 3.14, 50.41], [0.03, 0.07, 50.23], [0.12, 8.84, 50.32], [0.05, 14.28, 50.19], [2.03, 3.28, 49.96], [0.06, 11.49, 49.97], [1.98, 7.07, 48.82], [2.07, 1.73, 48.93], [2.05, 13.27, 48.84], [0.13, 12.94, 48.86], [2.01, 4.43, 48.7], [3.91, 10.06, 48.63], [2.12, 9.91, 48.69], [2.05, 16.0, 48.55], [0.05, 11.56, 47.42], [0.1, 0.67, 47.34], [1.88, 0.59, 47.34], [0.02, 6.15, 47.27], [2.09, 14.73, 47.27], [0.06, 14.3, 47.25], [0.09, 8.81, 47.17], [-0.0, 3.5, 47.07], [2.04, 16.04, 46.05], [0.05, 7.33, 46.02], [2.05, 13.18, 45.89], [2.02, 10.26, 45.79], [2.06, 1.77, 45.79], [2.05, 7.34, 45.68], [0.04, 13.19, 45.55], [2.04, 4.47, 45.53], [0.0, 16.98, 44.46], [0.07, 11.68, 44.43], [0.05, 6.21, 44.33], [2.07, 5.78, 44.32], [0.03, 14.31, 44.26], [1.89, 2.93, 44.25], [0.09, 2.89, 44.23], [0.04, 8.93, 44.19], [2.04, 4.57, 42.94], [2.09, 10.61, 42.89], [3.89, 10.57, 42.87], [2.03, 16.16, 42.87], [0.07, 7.72, 42.81], [2.05, 7.3, 42.79], [2.07, 1.82, 42.7], [2.01, 13.5, 42.66], [0.04, 9.03, 41.6], [2.05, 0.31, 41.57], [0.05, 6.17, 41.44], [0.02, 3.25, 41.34], [0.06, 11.73, 41.34], [0.05, 0.33, 41.23], [2.04, 6.18, 41.1], [0.04, 14.43, 41.08], [2.0, 9.97, 40.02], [2.07, 4.67, 39.98], [2.05, 16.17, 39.89], [0.07, 15.74, 39.87], [2.03, 7.3, 39.81], [3.89, 12.9, 39.81], [2.09, 12.86, 39.79], [2.04, 1.92, 39.74], [0.04, 14.53, 38.49], [0.09, 3.6, 38.45], [1.89, 3.56, 38.43], [0.03, 9.15, 38.42], [2.07, 0.71, 38.36], [0.05, 0.29, 38.34], [0.07, 11.78, 38.25], [0.0, 6.49, 38.22], [2.04, 2.02, 37.15], [0.05, 10.28, 37.13], [2.05, 16.13, 37.0], [2.02, 13.21, 36.89], [2.06, 4.72, 36.89], [2.05, 10.29, 36.79], [0.04, 16.14, 36.66], [2.04, 7.42, 36.63], [0.01, 2.98, 35.62], [0.07, 14.64, 35.54], [0.05, 9.17, 35.43], [2.08, 8.74, 35.42], [0.03, 0.34, 35.41], [1.88, 5.9, 35.32], [0.1, 5.82, 35.32], [0.04, 11.89, 35.27], [2.05, 7.48, 34.11], [2.09, 13.57, 34.0], [3.89, 13.49, 34.0], [2.04, 2.1, 34.03], [0.09, 10.61, 33.88], [2.05, 10.22, 33.85], [2.07, 4.8, 33.71], [2.0, 16.45, 33.84], [0.04, 11.99, 32.71], [2.06, 3.2, 32.73], [0.05, 9.22, 32.48], [0.03, 6.31, 32.37], [0.05, 14.68, 32.45], [0.05, 3.3, 32.31], [2.05, 9.18, 32.01], [-0.01, 0.33, 32.2], [2.01, 12.89, 31.29], [2.04, 7.6, 31.37], [2.02, 2.08, 31.12], [0.16, 1.81, 30.94], [2.04, 10.31, 30.55], [3.98, 15.98, 30.94], [2.04, 15.69, 30.58], [0.08, 0.41, 29.73]], "largest_force_eV_per_A": 0.059}, "notes_on_the_results": {"warnings": ["BaTi₂O₅'s bare levels, and so the dipole, are those of its partly filled plane, and may be far from a real surface's. So may the line-up, where the crystals hardly bond.", "In r²SCAN's narrower gaps the two crystals' bands overlap, so charge that passes between them may make the offsets too small."]}, "run_times": ["structure search with the learned potential PET-MAD and D3 (192 atoms): 364 s on 16 vCPUs (Intel Xeon).", "r²SCAN+rVV10 potentials and edges of a bulk crystal in our DFT code, 2 runs (2 to 24 atoms): 3 to 16 s each on 16 vCPUs (AMD EPYC).", "HSE06 band edges of a bulk crystal in our DFT code (2 atoms): 4 s on 16 vCPUs (AMD EPYC).", "HSE06 band edges of a bulk crystal in our DFT code (24 atoms): 11 s on 60 vCPUs (AMD EPYC).", "r²SCAN+rVV10 relaxation of a slab in our DFT code, 7 runs (72 to 192 atoms): 107 to 1,852 s each on 16 vCPUs (AMD EPYC, Intel Xeon).", "r²SCAN+rVV10 single point of a slab in our DFT code, 3 runs (192 atoms): 235 to 633 s each on 60 vCPUs (AMD EPYC, Intel Xeon).", "r²SCAN+rVV10 single point of a slab in our DFT code, 4 runs (72 to 120 atoms): 70 to 110 s each on 16 vCPUs (AMD EPYC, Intel Xeon)."]}